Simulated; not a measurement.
{"formula": "Fr2EuInI6", "space_group": "Fm-3m", "property": "altermagnetism and spin splitting", "method": {"name": "r²SCAN+rVV10", "program": "dft", "known_error": "Its classing of a given order agreed with a second analysis for all 137 antiferromagnets in our tests, so it is as sure as the calculated order and structure."}, "notes": ["In the calculated order, spins are opposed in half of the Eu–Eu pairs at 8.78 Å and in all at 12.42 Å. The real crystal's pattern can be another.", "The values leave out spin–orbit coupling.", "The remaining notes are on the crystal's structure and ground state.", "Nearly all the compounds of Fr from which the hull is built are copies of like elements' compounds, so a missing competing phase is likelier than usual.", "r²SCAN can make the volume of a compound of divalent Eu 5% too small."], "caution": "The crystal's structure or ground state is in some doubt; see the notes after the results.", "values": {"is_altermagnet": false, "largest_spin_moment_within_a_sphere_μB": 6.75}, "structure": {"cell": {"a": 12.421}, "sites": [["Fr", "8c", 0.25, 0.25, 0.25], ["Eu", "4a", 0, 0, 0], ["In", "4b", 0.5, 0.5, 0.5], ["I", "24e", 0.2513, 0, 0]], "relaxed_in": "r²SCAN+rVV10", "starting_structure": "a guess, made by putting other elements into another crystal's structure, with its cell estimated from like compounds, by learned potentials and a fit to DFT's volumes"}, "ground_state": {"method": "r²SCAN+rVV10", "program": "dft", "energy_above_hull_meV_per_atom": 57, "magnetic_order": "antiferromagnetic"}, "notes_on_the_results": {"notes": ["It isn't an altermagnet, since a translation takes one spin's atoms to the other's, which makes the two spins' bands the same at every k-point. None of the orders that were searched is one.", "The remaining notes are on the crystal's structure and ground state.", "r²SCAN puts europium's filled 4f states too high, which often closes a gap. In that functional the crystal's electrons nearly fill whole bands, so the real one may well be a semiconductor.", "r²SCAN+rVV10 can choose the wrong magnetic order in a metal."]}}